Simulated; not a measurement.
{"material": "P4/mmm TiAl(110) on Cmc2₁ SrBi₂Ta₂O₉(100)", "family": "metals on semiconductors and insulators", "design": {"substrate": "SrBi2Ta2O9", "film": "TiAl", "fit": 1}, "method": "One abrupt interface between two stoichiometric slabs in vacuum, at 0 K, with the film strained to the substrate. Indices are on the axes of each space group's standard setting. Each crystal was relaxed beforehand in r²SCAN+rVV10 in VASP. The learned potential PET-MAD ranked its faces and endings, and with D3 chose the arrangement, and but for magnetic metals and some other magnets set the film's thinning and inner displacements and each slab's far face, which DFT holds as they are. r²SCAN+rVV10 in our DFT code (PAW, 480 eV, dipole correction) relaxed up to 6 Å on each side of the interface, and the same atoms of each slab alone, for up to three pairs of endings. The values are those of the pair with the highest work of separation less the cost of its two cuts, which is the potential's less what the bare slabs gain in DFT. Band edges are those of the unstrained bulk crystals in HSE06, plus any spin–orbit shift from r²SCAN in VASP, lined up by the atoms' potentials in each slab's middle, and followed to the interface along any field there.", "check_against_measurements": {"summary": "The barriers were compared with published measurements on 249 pairs, whatever face was measured and with a pair's two barriers related by its measured gap, and were 0.45 eV off for electrons and 0.53 for holes (root mean square), with the largest misses on wide gaps. Their differences between two substrates under one metal beat predicting none, though for electrons only narrowly without the gaps of over 5 eV, but those between two metals on one substrate didn't: they were 0.44 eV off against 0.38, though 70% of those measured at 0.2 eV or more had the right sign. The works were compared with those of 62 pairs, mostly from liquid drops on ceramics or glass and then raised by 28% (the median by which the solid metals' calculated surface energies exceed their liquids' measured surface tensions), and were 0.76 J/m² too high on average, most of all on nitrides, SiC and diamond, and their differences were worse than predicting none (1.04 against 0.54 J/m²). The dipole is unchecked. Where two metals' barriers were calculated to differ by 0.65 eV or more, the measured difference was typically a third of that, so a ranking of metals is the calculation's, and may not hold in real contacts. The 25 electron barriers that were calculated at 0.6 eV or less, with 1.5 eV or more for holes, were 0.5 eV too low on average. About a fifth of the library was added after this comparison: most of its magnets, ordered alloys and semimetals, every crystal of over 24 atoms, and those with Pr, Nd or a noble gas. Eleven electron barriers with those metals, seven of them Cr's, were then 0.77 eV off, or 0.43 without Cr on BN, which was 2.2 eV too low. Three more were stopped unfinished.", "properties": {"electron barrier": {"bar": "missed, with an error in a change of substrate of 0.63 eV, against a bar of 0.40 and 1.31 for predicting no change", "least_change_taken_as_resolved": "0.65 eV"}, "hole barrier": {"bar": "missed, with an error in a change of substrate of 0.80 eV, against a bar of 0.40 and 1.71 for predicting no change", "least_change_taken_as_resolved": "0.8 eV"}}, "failed": {"a barrier's change between two metals on one substrate": "an error of 0.44 eV, against a bar of 0.40 and 0.38 for predicting no change", "work of separation": "an error in a change of 1.04 J/m², against a bar of 0.45 and 0.54 for predicting no change"}}, "known_limit": "Against measurements of liquid metals on crystals with a gap, this method's works of separation did worse than predicting no change. They are those of ideal, clean faces, and can be many times the measured ones, above all on diamond, SiC and nitrides. Our DFT code often warns that a k-mesh, which is shifted off Γ, lacks the crystal's symmetry. For 107 bulk crystals with that warning, the HSE06 gaps were within 0.1 eV of VASP's. Its effect on the slabs is untested.", "warnings": ["Only those faces of SrBi₂Ta₂O₉ that have small cells were tried, so it may have one of lower energy.", "Nothing tests how far the two crystals would react in time, or whether this interface could be grown. Other faces, endings or oxygen contents can give very different values."], "caution": "Some of these results are doubtful; see the notes after them.", "substrate": {"formula": "SrBi2Ta2O9", "space_group": "Cmc2_1", "lattice_lengths_A": [24.755, 5.533, 5.518], "face": "(100)", "cells_in_the_ending": 1, "outer_planes_before_relaxing": "O₂, Bi₂ at 1.3 Å, O₂ at 2.3 Å (the cut goes through a plane of O₄, and leaves it partly filled, with O₂)", "on_the_relaxed_bare_face": "each element's outermost atom lies at a depth of 0.0 Å for O, 1.1 Å for Bi, 4.2 Å for Ta and 6.3 Å for Sr", "hse06_gap_eV": 3.74, "r2scan_rvv10_gap_without_spin_orbit_coupling_eV": 2.9, "spin_orbit_coupling_included": true, "bare_ionisation_energy_eV": 8.6, "bare_electron_affinity_eV": 4.87}, "film": {"formula": "TiAl", "space_group": "P4/mmm", "lattice_lengths_A": [2.806, 2.806, 4.061], "face": "(110)", "cells_in_the_ending": 1, "outer_planes_before_relaxing": "TiAl, TiAl at 2.0 Å", "on_the_relaxed_bare_face": "each element's outermost atom lies at a depth of 0.0 Å for Al and 0.0 Å for Ti", "note": "The lattice lengths are the unstrained crystal's, and the bare levels the strained film's.", "bare_work_function_eV": 4.24}, "fit": "2 cells of TiAl(110) on 1 of SrBi₂Ta₂O₉(100), with [1-11] along [001], in 30.5 Å² and 80 atoms; the film is strained by −1.5% and −3.8% in the plane and +2.9% along its normal", "values": {"electron_barrier_eV": 1.32, "hole_barrier_eV": 2.41, "work_of_separation_J_per_m2": 3.28, "shortest_distance_across_A": 1.75, "interface_dipole_eV": -1.95}, "standard_errors": {}, "definitions": {"electron_barrier_eV": "The substrate's conduction edge less the Fermi level.", "hole_barrier_eV": "The Fermi level less the substrate's valence edge.", "work_of_separation_J_per_m2": "The energy to part the interface into two relaxed slabs, with the film still strained.", "shortest_distance_across_A": "The shortest distance between an atom of the substrate and one of the film.", "interface_dipole_eV": "How far joining raises the film's levels against the substrate's, from where a common vacuum level puts them."}, "search": ["the learned potential PET-MAD, with D3's dispersion, relaxed 32 placings, and has a work of separation of 3.43 J/m² for this one", "SrBi₂Ta₂O₉ ends, before relaxing and in one cell of its face, in O₂, Bi₂ at 1.3 Å, O₂ at 2.3 Å (the cut goes through a plane of O₄, and leaves it partly filled, with O₂)", "TiAl ends, before relaxing and in one cell of its face, in TiAl, TiAl at 2.0 Å", "TiAl's (110) is (100) on the fcc-like axes that are often used for it"], "other_endings": [], "bonding": "shortest distance across 1.75 Å (Al–O, the film's atom first); contacts within 1.17 times their covalent radii and 0.7 Å of both atoms' shortest: Al–O 6.6 per nm² at 1.75–1.81 Å, Ti–O 9.8 per nm² at 1.84–2.04 Å", "structure": {"cell_A": [[5.518, 0.0, 0.0], [0.0, 5.533, 0.0], [0.0, 0.0, 50.4]], "symbols": "O O Bi Bi O O Ta Ta O O O O Sr Sr O O O O O O Ta Ta O O Bi Bi O O O O Bi Bi O O Ta Ta O O O O Sr Sr O O O O Ta Ta O O O O Bi Bi O O Ti Al Ti Al Ti Al Ti Al Ti Al Ti Al Ti Al Ti Al Ti Al Ti Al Ti Al Ti Al", "substrate_atoms": 56, "positions_from_the_learned_potential_A": [[1.39, 0.34, 6.9], [4.15, 5.21, 6.9], [5.3, 0.95, 8.01], [2.54, 4.6, 7.99], [2.87, 0.78, 9.31], [0.11, 4.76, 9.31], [2.83, 1.35, 11.11], [0.07, 4.18, 11.11], [4.29, 2.71, 11.05], [1.53, 2.82, 11.05], [1.44, 0.04, 11.57], [4.2, 5.49, 11.57], [2.79, 4.14, 13.18], [0.03, 1.39, 13.18], [0.13, 3.92, 13.18], [2.89, 1.61, 13.18], [4.17, 5.45, 14.9], [1.41, 0.08, 14.9], [1.6, 2.88, 15.28], [4.36, 2.65, 15.28], [0.07, 4.16, 15.28], [2.83, 1.37, 15.28], [0.15, 4.5, 17.13], [2.91, 1.03, 17.13], [2.55, 4.32, 18.13], [5.3, 1.22, 18.13], [1.3, 2.82, 19.34], [4.06, 2.71, 19.34], [4.06, 5.48, 19.4], [1.3, 0.05, 19.4], [5.3, 3.98, 20.62], [2.55, 1.55, 20.62], [2.91, 3.8, 21.61], [0.15, 1.73, 21.61], [2.83, 4.14, 23.46], [0.07, 1.39, 23.46], [4.36, 5.42, 23.46], [1.6, 0.12, 23.46], [1.41, 2.85, 23.85], [4.17, 2.68, 23.85], [2.79, 1.37, 25.56], [0.03, 4.16, 25.56], [0.13, 1.16, 25.56], [2.89, 4.38, 25.56], [4.23, 2.76, 27.32], [1.47, 2.76, 27.37], [0.07, 1.39, 27.66], [2.84, 4.16, 27.67], [1.45, 5.52, 27.57], [4.22, 0.01, 27.49], [5.51, 1.33, 29.55], [2.98, 4.19, 29.54], [2.84, 0.69, 30.63], [0.12, 4.84, 30.55], [1.26, 2.65, 31.94], [4.17, 3.35, 32.29], [2.69, 3.87, 43.49], [2.69, 1.1, 43.5], [4.07, 5.25, 41.47], [4.07, 2.49, 41.51], [2.69, 3.87, 39.44], [5.45, 3.87, 39.44], [4.08, 5.25, 37.43], [4.08, 2.47, 37.41], [2.68, 3.89, 35.44], [5.45, 3.83, 35.35], [4.08, 5.12, 33.22], [5.33, 2.02, 32.73], [5.45, 1.1, 43.49], [5.45, 3.87, 43.5], [1.31, 2.49, 41.47], [1.31, 5.25, 41.51], [5.45, 1.1, 39.44], [2.7, 1.1, 39.44], [1.3, 2.49, 37.44], [1.31, 5.26, 37.4], [5.46, 1.08, 35.32], [2.72, 1.11, 35.41], [2.67, 2.57, 33.09], [1.39, 5.27, 33.33]], "relaxed_positions_A": [[1.39, 0.34, 6.9], [4.15, 5.21, 6.9], [5.3, 0.95, 8.01], [2.54, 4.6, 7.99], [2.87, 0.78, 9.31], [0.11, 4.76, 9.31], [2.83, 1.35, 11.11], [0.07, 4.18, 11.11], [4.29, 2.71, 11.05], [1.53, 2.82, 11.05], [1.44, 0.04, 11.57], [4.2, 5.49, 11.57], [2.79, 4.14, 13.18], [0.03, 1.39, 13.18], [0.13, 3.92, 13.18], [2.89, 1.61, 13.18], [4.17, 5.45, 14.9], [1.41, 0.08, 14.9], [1.6, 2.88, 15.28], [4.36, 2.65, 15.28], [0.07, 4.16, 15.28], [2.83, 1.37, 15.28], [0.15, 4.5, 17.13], [2.91, 1.03, 17.13], [2.55, 4.32, 18.13], [5.3, 1.22, 18.13], [1.3, 2.82, 19.34], [4.06, 2.71, 19.34], [4.06, 5.48, 19.4], [1.3, 0.05, 19.4], [5.3, 3.98, 20.62], [2.55, 1.55, 20.62], [2.91, 3.8, 21.61], [0.15, 1.73, 21.61], [2.83, 4.14, 23.46], [0.07, 1.39, 23.46], [4.36, 5.42, 23.46], [1.6, 0.12, 23.46], [1.41, 2.85, 23.85], [4.17, 2.68, 23.85], [2.79, 1.37, 25.56], [0.03, 4.16, 25.56], [0.13, 1.16, 25.56], [2.89, 4.38, 25.56], [4.21, 2.75, 27.31], [1.45, 2.78, 27.38], [0.06, 1.39, 27.64], [2.85, 4.15, 27.66], [1.49, 5.55, 27.6], [4.25, -0.02, 27.48], [5.45, 1.33, 29.55], [3.02, 4.18, 29.53], [2.78, 0.68, 30.63], [0.08, 4.84, 30.51], [1.38, 2.59, 31.9], [4.3, 3.37, 32.28], [2.7, 3.89, 43.52], [2.71, 1.13, 43.53], [4.09, 5.28, 41.5], [4.09, 2.51, 41.54], [2.71, 3.89, 39.47], [5.47, 3.9, 39.47], [4.11, 5.28, 37.46], [4.09, 2.5, 37.42], [2.69, 3.92, 35.45], [5.46, 3.87, 35.39], [4.15, 5.17, 33.21], [5.41, 1.96, 32.57], [5.46, 1.13, 43.52], [5.46, 3.89, 43.53], [1.33, 2.51, 41.5], [1.33, 5.28, 41.54], [5.47, 1.13, 39.47], [2.71, 1.13, 39.47], [1.31, 2.51, 37.45], [1.33, 5.29, 37.41], [5.5, 1.1, 35.3], [2.75, 1.14, 35.44], [2.79, 2.57, 33.08], [1.47, 5.28, 33.35]], "largest_force_eV_per_A": 0.081}, "notes_on_the_results": {"warnings": ["SrBi₂Ta₂O₉'s bare levels, and so the dipole, are those of its partly filled plane, and may be far from a real surface's. So may the line-up, where the crystals hardly bond.", "The joined cell has rearranged, moving an atom of O in SrBi₂Ta₂O₉ by 3.1 Å and an atom of Al in TiAl by 1.6 Å, and another search could end elsewhere.", "The crystals have begun to react or mix, and the values include that. These atoms have lost at least half of their shortest bonds to their own crystal, and are bonded to the other: 2 O of SrBi₂Ta₂O₉ (from Bi to Al)."]}, "run_times": ["structure search with the learned potential PET-MAD and D3 (80 atoms): 296 s on 16 vCPUs (AMD EPYC).", "r²SCAN+rVV10 potentials and edges of a bulk crystal in our DFT code (28 atoms): 16 s on 16 vCPUs (AMD EPYC).", "HSE06 band edges of a bulk crystal in our DFT code (28 atoms): 33 s on 60 vCPUs (AMD EPYC).", "r²SCAN+rVV10 relaxation of a slab in our DFT code, 3 runs (24 to 80 atoms): 31 to 308 s each on 16 vCPUs (AMD EPYC, Intel Xeon).", "r²SCAN+rVV10 single point of a slab in our DFT code, 3 runs (24 to 80 atoms): 21 to 203 s each on 16 vCPUs (Intel Xeon)."]}